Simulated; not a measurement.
{"material": "amorphous Si₈₀La₁₀Mg₁₀ oxide", "family": "silicate, aluminate and oxynitride glasses", "design": {"Al": 0, "Mg": 10, "Sr": 0, "La": 10, "Y": 0, "Sc": 0, "Ta": 0, "Ti": 0, "nitrogen": 0}, "nominal_atomic_percent": {"Si": 28.07, "La": 3.51, "Mg": 3.51, "O": 64.91}, "method": "One small cell of this glass, which a learned potential quenched from the melt. r²SCAN in the DFT code relaxed the atoms without spin, in a cell whose volume the potential had set, and HSE06 was run on the result. A gap lies between a cell's highest filled and lowest empty levels at Γ, so tail and defect states count. The formation energy is from the elements' crystals and O₂ and N₂ molecules, with no correction. The quench is many orders of magnitude faster than any real melt's, and the glass has no hydrogen or pores, so a deposited film may be denser or lighter. This composition may crystallise or unmix when it is really melted.", "check_against_measurements": "None of these values has been checked against measurements.", "atoms_in_the_cell": {"La": 2, "Mg": 3, "O": 52, "Si": 23}, "shows_crystalline_order": false, "formation_energy_ev_per_atom": -2.959, "r2scan_gap_ev": 4.526, "hse06_gap_ev": 5.779, "relaxation": {"converged": true, "steps": 7, "energy_change_ev": -0.111, "largest_force_left_ev_per_angstrom": 0.077}, "structure_from_the_learned_potential": {"cubic_cell_side_angstrom": 10.588, "positions_angstrom": {"La": [[8.19, 7.132, 8.838], [4.059, 1.212, 7.349]], "Mg": [[7.57, 6.413, 1.571], [8.471, 6.003, 4.334], [0.9, 7.618, 3.835]], "O": [[0.273, 4.272, 1.102], [0.953, 8.136, 2.004], [8.803, 5.122, 2.534], [7.891, 2.604, 6.261], [9.653, 1.472, 7.899], [6.136, 4.756, 8.331], [5.989, 0.356, 6.859], [2.538, 7.879, 8.11], [6.371, 2.695, 4.115], [5.062, 4.175, 10.526], [0.786, 8.656, 9.93], [7.143, 7.149, 3.342], [3.329, 0.918, 9.45], [4.958, 4.3, 2.52], [2.348, 8.232, 4.856], [0.089, 7.666, 7.562], [7.225, 2.774, 9.942], [10.322, 6.535, 5.118], [4.911, 7.604, 9.076], [9.17, 5.67, 7.413], [6.189, 2.102, 1.624], [1.4, 0.983, 3.367], [2.084, 10.37, 0.974], [1.479, 4.268, 9.478], [0.721, 1.183, 9.868], [7.655, 0.323, 0.473], [8.814, 2.592, 1.499], [7.236, 4.986, 5.308], [4.813, 8.597, 3.887], [6.936, 9.623, 2.646], [6.925, 8.889, 5.265], [3.093, 8.078, 0.384], [5.314, 3.503, 6.284], [5.541, 9.17, 0.488], [4.395, 6.177, 6.95], [7.385, 8.876, 7.836], [2.3, 2.503, 0.788], [2.833, 5.027, 1.053], [5.071, 6.557, 1.001], [4.086, 1.823, 3.09], [1.114, 10.213, 7.772], [10.52, 3.303, 3.437], [10.276, 1.696, 5.406], [1.502, 2.358, 7.626], [3.463, 0.09, 4.985], [2.226, 2.523, 4.93], [4.311, 8.787, 6.557], [7.476, 5.404, 10.447], [7.914, 8.16, 0.552], [1.154, 5.094, 6.995], [3.476, 3.922, 7.845], [8.496, 0.013, 6.116]], "Si": [[7.133, 9.834, 6.574], [1.138, 8.644, 8.345], [9.021, 1.485, 6.4], [4.641, 7.897, 0.099], [6.458, 8.537, 3.782], [1.829, 3.959, 7.946], [0.578, 1.129, 8.282], [7.076, 9.476, 1.023], [9.684, 3.838, 2.128], [2.891, 1.287, 4.002], [7.527, 1.927, 0.736], [4.059, 7.611, 7.665], [4.442, 5.031, 1.158], [5.4, 2.748, 2.848], [3.707, 8.994, 5.009], [6.541, 4.249, 9.836], [1.674, 8.795, 0.759], [1.716, 3.988, 0.472], [10.509, 6.196, 6.72], [4.851, 4.668, 7.335], [6.789, 3.501, 5.472], [0.697, 2.189, 4.284], [2.199, 1.067, 0.006]]}}, "structure_relaxed_by_dft": {"cubic_cell_side_angstrom": 10.588, "positions_angstrom": {"La": [[8.485, 7.22, 8.985], [4.139, 1.216, 7.362]], "Mg": [[7.575, 6.424, 1.581], [8.479, 6.001, 4.332], [0.927, 7.636, 3.815]], "O": [[0.239, 4.242, 1.052], [0.919, 8.138, 1.971], [8.83, 5.119, 2.54], [7.835, 2.562, 6.242], [9.63, 1.499, 7.885], [6.112, 4.669, 8.321], [6.038, 0.269, 6.992], [2.58, 7.948, 8.109], [6.355, 2.685, 4.097], [5.052, 4.204, 10.546], [0.762, 8.669, 9.881], [7.165, 7.16, 3.349], [3.317, 0.918, 9.427], [4.904, 4.296, 2.536], [2.349, 8.256, 4.855], [0.15, 7.707, 7.496], [7.204, 2.793, 9.957], [10.349, 6.539, 5.085], [4.914, 7.613, 9.097], [9.223, 5.718, 7.426], [6.126, 2.112, 1.604], [1.393, 0.891, 3.414], [2.055, 10.374, 0.936], [1.506, 4.301, 9.461], [0.7, 1.208, 9.851], [7.618, 0.331, 0.484], [8.754, 2.602, 1.51], [7.261, 4.961, 5.274], [4.82, 8.582, 3.888], [6.916, 9.66, 2.687], [6.923, 8.865, 5.293], [3.061, 8.085, 0.355], [5.294, 3.521, 6.237], [5.519, 9.167, 0.531], [4.395, 6.173, 6.978], [7.495, 8.763, 7.836], [2.3, 2.504, 0.763], [2.795, 5.037, 1.066], [5.03, 6.568, 1.035], [4.045, 1.813, 3.105], [1.112, 10.26, 7.749], [10.539, 3.247, 3.385], [10.243, 1.693, 5.392], [1.482, 2.388, 7.617], [3.499, 0.085, 5.016], [2.198, 2.493, 4.923], [4.367, 8.756, 6.543], [7.46, 5.443, 10.433], [7.917, 8.191, 0.636], [1.189, 5.121, 6.972], [3.477, 3.903, 7.831], [8.508, 10.564, 6.141]], "Si": [[7.174, 9.759, 6.621], [1.171, 8.691, 8.297], [8.989, 1.468, 6.391], [4.62, 7.9, 0.113], [6.466, 8.539, 3.796], [1.835, 3.975, 7.926], [0.562, 1.165, 8.262], [7.048, 9.489, 1.068], [9.672, 3.817, 2.112], [2.877, 1.251, 4.035], [7.479, 1.932, 0.741], [4.094, 7.619, 7.679], [4.409, 5.043, 1.174], [5.354, 2.746, 2.848], [3.728, 8.976, 5.02], [6.528, 4.276, 9.844], [1.641, 8.799, 0.733], [1.704, 3.986, 0.452], [10.534, 6.22, 6.685], [4.843, 4.657, 7.325], [6.778, 3.498, 5.442], [0.684, 2.135, 4.269], [2.181, 1.074, 10.558]]}}, "run_times": ["a learned potential's quench at 7 K/ps in LAMMPS, 4 melts to a run, 4 runs (399 atoms): 3,033 to 3,108 s each on 4 vCPUs (AMD EPYC).", "a learned potential's quench of 6 small cells in LAMMPS (80 atoms): 210 s on 4 vCPUs (AMD EPYC).", "r²SCAN relaxation, 6 runs (80 to 82 atoms): 30 to 78 s each on 16 vCPUs (Intel Xeon).", "r²SCAN single point, 6 runs (80 to 82 atoms): 9 to 14 s each on 16 vCPUs (Intel Xeon).", "HSE06 single point, 6 runs (80 to 82 atoms): 14 to 39 s each on 16 vCPUs (AMD EPYC, Intel Xeon)."]}